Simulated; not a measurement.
{"material": "Fm-3m Ca(100) on Fm-3m CaSe(100)", "family": "metals on semiconductors and insulators", "design": {"substrate": "CaSe", "film": "Ca", "fit": 1}, "method": "One abrupt interface between two stoichiometric slabs in vacuum, at 0 K, with the film strained to the substrate. Indices are on the axes of each space group's standard setting. Each crystal was relaxed beforehand in r²SCAN+rVV10 in VASP. The learned potential PET-MAD ranked its faces and endings, and with D3 chose the arrangement, and but for magnetic metals and some other magnets set the film's thinning and inner displacements and each slab's far face, which DFT holds as they are. r²SCAN+rVV10 in our DFT code (PAW, 480 eV, dipole correction) relaxed up to 6 Å on each side of the interface, and the same atoms of each slab alone, for up to three pairs of endings. The values are those of the pair with the highest work of separation less the cost of its two cuts, which is the potential's less what the bare slabs gain in DFT. Band edges are those of the unstrained bulk crystals in HSE06, plus any spin–orbit shift from r²SCAN in VASP, lined up by the atoms' potentials in each slab's middle, and followed to the interface along any field there.", "check_against_measurements": {"summary": "The barriers were compared with published measurements on 249 pairs, whatever face was measured and with a pair's two barriers related by its measured gap, and were 0.45 eV off for electrons and 0.53 for holes (root mean square), with the largest misses on wide gaps. Their differences between two substrates under one metal beat predicting none, though for electrons only narrowly without the gaps of over 5 eV, but those between two metals on one substrate didn't: they were 0.44 eV off against 0.38, though 70% of those measured at 0.2 eV or more had the right sign. The works were compared with those of 62 pairs, mostly from liquid drops on ceramics or glass and then raised by 28% (the median by which the solid metals' calculated surface energies exceed their liquids' measured surface tensions), and were 0.76 J/m² too high on average, most of all on nitrides, SiC and diamond, and their differences were worse than predicting none (1.04 against 0.54 J/m²). The dipole is unchecked. Where two metals' barriers were calculated to differ by 0.65 eV or more, the measured difference was typically a third of that, so a ranking of metals is the calculation's, and may not hold in real contacts. The 25 electron barriers that were calculated at 0.6 eV or less, with 1.5 eV or more for holes, were 0.5 eV too low on average. About a fifth of the library was added after this comparison: most of its magnets, ordered alloys and semimetals, every crystal of over 24 atoms, and those with Pr, Nd or a noble gas. Eleven electron barriers with those metals, seven of them Cr's, were then 0.77 eV off, or 0.43 without Cr on BN, which was 2.2 eV too low. Three more were stopped unfinished.", "properties": {"electron barrier": {"bar": "missed, with an error in a change of substrate of 0.63 eV, against a bar of 0.40 and 1.31 for predicting no change", "least_change_taken_as_resolved": "0.65 eV"}, "hole barrier": {"bar": "missed, with an error in a change of substrate of 0.80 eV, against a bar of 0.40 and 1.71 for predicting no change", "least_change_taken_as_resolved": "0.8 eV"}}, "failed": {"a barrier's change between two metals on one substrate": "an error of 0.44 eV, against a bar of 0.40 and 0.38 for predicting no change", "work of separation": "an error in a change of 1.04 J/m², against a bar of 0.45 and 0.54 for predicting no change"}}, "known_limit": "Against measurements of liquid metals on crystals with a gap, this method's works of separation did worse than predicting no change. They are those of ideal, clean faces, and can be many times the measured ones, above all on diamond, SiC and nitrides. Our DFT code often warns that a k-mesh, which is shifted off Γ, lacks the crystal's symmetry. For 107 bulk crystals with that warning, the HSE06 gaps were within 0.1 eV of VASP's. Its effect on the slabs is untested.", "warnings": ["Nothing tests how far the two crystals would react in time, or whether this interface could be grown. Other faces, endings or oxygen contents can give very different values."], "caution": "Some of these results are doubtful; see the notes after them.", "substrate": {"formula": "CaSe", "space_group": "Fm-3m", "lattice_lengths_A": [5.92, 5.92, 5.92], "face": "(100)", "cells_in_the_ending": 1, "outer_planes_before_relaxing": "CaSe, CaSe at 3.0 Å", "on_the_relaxed_bare_face": "each element's outermost atom lies at a depth of 0.0 Å for Se and 0.1 Å for Ca", "hse06_gap_eV": 2.85, "r2scan_rvv10_gap_without_spin_orbit_coupling_eV": 2.46, "spin_orbit_coupling_included": true, "bare_ionisation_energy_eV": 5.03, "bare_electron_affinity_eV": 2.19}, "film": {"formula": "Ca", "space_group": "Fm-3m", "lattice_lengths_A": [5.555, 5.555, 5.555], "face": "(100)", "cells_in_the_ending": 1, "outer_planes_before_relaxing": "Ca, Ca at 2.8 Å", "note": "The lattice lengths are the unstrained crystal's, and the bare levels the strained film's.", "bare_work_function_eV": 2.85}, "fit": "9 cells of Ca(100) on 8 of CaSe(100), with [01-1] along [001], in 140.2 Å² and 157 atoms; the film is strained by +0.5% and +0.5% in the plane and −0.7% along its normal", "values": {"electron_barrier_eV": 0.2, "hole_barrier_eV": 2.65, "work_of_separation_J_per_m2": 0.49, "shortest_distance_across_A": 3.01, "interface_dipole_eV": 0.46}, "standard_errors": {"electron_barrier_eV": 0.2, "hole_barrier_eV": 0.2, "interface_dipole_eV": 0.2}, "definitions": {"electron_barrier_eV": "The substrate's conduction edge less the Fermi level.", "hole_barrier_eV": "The Fermi level less the substrate's valence edge.", "work_of_separation_J_per_m2": "The energy to part the interface into two relaxed slabs, with the film still strained.", "shortest_distance_across_A": "The shortest distance between an atom of the substrate and one of the film.", "interface_dipole_eV": "How far joining raises the film's levels against the substrate's, from where a common vacuum level puts them.", "standard_errors": "Rough allowances for tied endings, a field in a slab, charge in r²SCAN's bands or a semimetal's gap on the k-mesh. They aren't statistical, and leave out the method's own error."}, "search": ["the learned potential PET-MAD, with D3's dispersion, relaxed 32 placings, and has a work of separation of 0.53 J/m² for this one", "CaSe ends, before relaxing and in one cell of its face, in CaSe, CaSe at 3.0 Å"], "other_endings": [], "bonding": "shortest distance across 3.01 Å (Ca–Se, the film's atom first); contacts within 1.17 times their covalent radii and 0.7 Å of both atoms' shortest: Ca–Se 5.0 per nm² at 3.01–3.40 Å, Ca–Ca 5.7 per nm² at 3.60–3.75 Å", "structure": {"cell_A": [[8.373, 8.373, 0.0], [-8.373, 8.373, 0.0], [0.0, 0.0, 44.8]], "symbols": "Ca Se Ca Se Ca Se Ca Se Ca Se Ca Se Ca Se Ca Se Ca Se Ca Se Ca Se Ca Se Ca Se Ca Se Ca Se Ca Se Ca Se Ca Se Ca Se Ca Se Ca Se Ca Se Ca Se Ca Se Ca Se Ca Se Ca Se Ca Se Ca Se Ca Se Ca Se Ca Se Ca Se Ca Se Ca Se Ca Se Ca Se Ca Se Ca Se Ca Se Ca Se Ca Se Ca Se Ca Se Ca Se Ca Se Ca Se Ca Se Ca Se Ca Se Ca Se Ca Se Ca Se Ca Se Ca Se Ca Se Ca Ca Ca Ca Ca Ca Ca Ca Ca Ca Ca Ca Ca Ca Ca Ca Ca Ca Ca Ca Ca Ca Ca Ca Ca Ca Ca Ca Ca Ca Ca Ca Ca Ca Ca Ca Ca Ca Ca Ca Ca Ca Ca Ca Ca", "substrate_atoms": 112, "positions_from_the_learned_potential_A": [[4.19, 12.56, 6.67], [-2.09, 6.28, 6.55], [-2.09, 6.28, 9.52], [4.18, 12.56, 9.56], [-4.19, 4.19, 12.5], [-2.09, 6.28, 12.5], [-2.09, 6.28, 15.46], [-4.19, 4.19, 15.46], [-4.19, 4.19, 18.42], [-2.09, 6.28, 18.42], [-2.09, 6.27, 21.33], [4.18, 12.56, 21.38], [-4.19, 4.24, 24.26], [-2.08, 6.25, 24.4], [-4.19, 8.37, 6.67], [-2.09, 10.46, 6.55], [-2.09, 10.47, 9.52], [-4.19, 8.37, 9.56], [-4.19, 8.37, 12.5], [-2.09, 10.47, 12.5], [-2.09, 10.47, 15.46], [-4.19, 8.37, 15.46], [-4.19, 8.37, 18.42], [-2.09, 10.47, 18.42], [-2.1, 10.47, 21.32], [-4.19, 8.37, 21.4], [-4.19, 8.37, 24.28], [-2.09, 10.47, 24.37], [0.0, 16.74, 6.67], [-6.28, 10.46, 6.55], [-6.28, 10.47, 9.52], [8.37, 8.37, 9.56], [0.0, 0.0, 12.5], [2.09, 2.09, 12.5], [2.09, 2.09, 15.46], [0.0, 0.0, 15.46], [0.0, 0.0, 18.42], [2.09, 2.09, 18.42], [-6.28, 10.47, 21.32], [-0.0, 0.01, 21.38], [-8.34, 8.39, 24.23], [2.08, 2.1, 24.38], [0.0, 4.19, 6.67], [2.09, 6.28, 6.55], [2.09, 6.28, 9.52], [-0.0, 4.19, 9.56], [0.0, 4.19, 12.5], [2.09, 6.28, 12.5], [2.09, 6.28, 15.46], [0.0, 4.19, 15.46], [0.0, 4.19, 18.42], [2.09, 6.28, 18.42], [2.09, 6.29, 21.35], [0.0, 4.18, 21.38], [0.02, 4.18, 24.23], [2.07, 6.32, 24.47], [0.0, 8.37, 6.67], [2.09, 10.46, 6.55], [2.09, 10.47, 9.52], [-0.0, 8.37, 9.56], [0.0, 8.37, 12.5], [2.09, 10.47, 12.5], [2.09, 10.47, 15.46], [0.0, 8.37, 15.46], [0.0, 8.37, 18.42], [2.09, 10.47, 18.42], [2.11, 10.47, 21.36], [-0.0, 8.38, 21.38], [-0.05, 8.39, 24.22], [2.14, 10.46, 24.54], [0.0, 12.56, 6.67], [2.09, 14.65, 6.55], [-6.28, 6.28, 9.52], [-0.0, 12.56, 9.56], [0.0, 12.56, 12.5], [2.09, 14.65, 12.5], [-6.28, 6.28, 15.46], [0.0, 12.56, 15.46], [0.0, 12.56, 18.42], [2.09, 14.65, 18.42], [2.09, 14.65, 21.34], [-0.0, 12.55, 21.38], [-0.03, 12.55, 24.22], [2.06, 14.62, 24.4], [-4.19, 12.56, 6.67], [-2.09, 14.65, 6.55], [-2.09, 14.65, 9.52], [4.18, 4.19, 9.56], [4.19, 4.19, 12.5], [6.28, 6.28, 12.5], [6.28, 6.28, 15.46], [4.19, 4.19, 15.46], [4.19, 4.19, 18.42], [6.28, 6.28, 18.42], [6.28, 6.29, 21.35], [4.18, 4.19, 21.39], [-4.19, 12.56, 24.24], [6.29, 6.32, 24.46], [4.19, 8.37, 6.67], [6.28, 10.46, 6.55], [-2.09, 2.09, 9.52], [4.18, 8.37, 9.56], [4.19, 8.37, 12.5], [6.28, 10.47, 12.5], [6.28, 10.47, 15.46], [4.19, 8.37, 15.46], [4.19, 8.37, 18.42], [6.28, 10.47, 18.42], [6.27, 10.47, 21.36], [4.18, 8.37, 21.4], [4.18, 8.33, 24.28], [6.24, 10.46, 24.51], [1.32, 13.4, 38.25], [-4.27, 5.03, 35.58], [1.31, 13.4, 32.85], [-4.27, 4.95, 30.13], [1.64, 13.7, 27.27], [-4.26, 7.82, 38.25], [-1.48, 7.82, 35.58], [-4.27, 7.82, 32.85], [-1.33, 7.85, 30.13], [-4.25, 7.91, 28.0], [-1.47, 10.61, 38.25], [1.31, 10.61, 35.58], [-1.48, 10.61, 32.85], [1.34, 10.62, 29.99], [-1.56, 10.57, 27.29], [4.11, 10.61, 38.25], [-1.48, 2.24, 35.58], [4.1, 10.61, 32.85], [-1.51, 2.24, 29.98], [4.06, 10.54, 27.24], [-1.47, 5.03, 38.25], [1.31, 5.03, 35.58], [-1.48, 5.03, 32.85], [1.2, 4.97, 30.1], [-1.76, 5.3, 27.27], [1.32, 7.82, 38.25], [4.11, 7.82, 35.58], [1.31, 7.82, 32.85], [4.1, 7.86, 30.13], [1.57, 7.57, 27.31], [6.9, 7.82, 38.25], [-7.06, 7.82, 35.58], [6.89, 7.82, 32.85], [-7.2, 7.86, 30.13], [6.67, 7.58, 27.3], [1.32, 2.23, 38.25], [-4.27, 10.61, 35.58], [1.31, 2.24, 32.85], [-4.26, 10.66, 30.25], [1.43, 2.19, 27.3], [4.11, 5.03, 38.25], [-1.48, 13.4, 35.58], [4.1, 5.03, 32.85], [-1.36, 13.36, 30.1], [4.1, 5.01, 27.82]], "relaxed_positions_A": [[4.19, 12.56, 6.67], [-2.09, 6.28, 6.55], [-2.09, 6.28, 9.52], [4.18, 12.56, 9.56], [-4.19, 4.19, 12.5], [-2.09, 6.28, 12.5], [-2.09, 6.28, 15.46], [-4.19, 4.19, 15.46], [-4.19, 4.19, 18.42], [-2.09, 6.28, 18.42], [-2.09, 6.27, 21.37], [4.18, 12.56, 21.35], [-4.19, 4.23, 24.24], [-2.08, 6.24, 24.35], [-4.19, 8.37, 6.67], [-2.09, 10.46, 6.55], [-2.09, 10.47, 9.52], [-4.19, 8.37, 9.56], [-4.19, 8.37, 12.5], [-2.09, 10.47, 12.5], [-2.09, 10.47, 15.46], [-4.19, 8.37, 15.46], [-4.19, 8.37, 18.42], [-2.09, 10.47, 18.42], [-2.1, 10.47, 21.36], [-4.19, 8.37, 21.39], [-4.19, 8.37, 24.3], [-2.09, 10.47, 24.32], [0.0, 16.74, 6.67], [-6.28, 10.46, 6.55], [-6.28, 10.47, 9.52], [8.37, 8.37, 9.56], [0.0, 0.0, 12.5], [2.09, 2.09, 12.5], [2.09, 2.09, 15.46], [0.0, 0.0, 15.46], [0.0, 0.0, 18.42], [2.09, 2.09, 18.42], [-6.28, 10.47, 21.36], [0.0, 0.0, 21.35], [-8.33, 8.38, 24.23], [2.08, 2.1, 24.33], [0.0, 4.19, 6.67], [2.09, 6.28, 6.55], [2.09, 6.28, 9.52], [-0.0, 4.19, 9.56], [0.0, 4.19, 12.5], [2.09, 6.28, 12.5], [2.09, 6.28, 15.46], [0.0, 4.19, 15.46], [0.0, 4.19, 18.42], [2.09, 6.28, 18.42], [2.09, 6.29, 21.39], [0.0, 4.18, 21.36], [0.02, 4.18, 24.24], [2.07, 6.31, 24.41], [0.0, 8.37, 6.67], [2.09, 10.46, 6.55], [2.09, 10.47, 9.52], [-0.0, 8.37, 9.56], [0.0, 8.37, 12.5], [2.09, 10.47, 12.5], [2.09, 10.47, 15.46], [0.0, 8.37, 15.46], [0.0, 8.37, 18.42], [2.09, 10.47, 18.42], [2.1, 10.46, 21.4], [-0.0, 8.38, 21.35], [-0.05, 8.38, 24.22], [2.13, 10.46, 24.47], [0.0, 12.56, 6.67], [2.09, 14.65, 6.55], [-6.28, 6.28, 9.52], [-0.0, 12.56, 9.56], [0.0, 12.56, 12.5], [2.09, 14.65, 12.5], [-6.28, 6.28, 15.46], [0.0, 12.56, 15.46], [0.0, 12.56, 18.42], [2.09, 14.65, 18.42], [2.09, 14.65, 21.37], [-0.0, 12.55, 21.36], [-0.03, 12.55, 24.23], [2.07, 14.62, 24.35], [-4.19, 12.56, 6.67], [-2.09, 14.65, 6.55], [-2.09, 14.65, 9.52], [4.18, 4.19, 9.56], [4.19, 4.19, 12.5], [6.28, 6.28, 12.5], [6.28, 6.28, 15.46], [4.19, 4.19, 15.46], [4.19, 4.19, 18.42], [6.28, 6.28, 18.42], [6.28, 6.29, 21.39], [4.18, 4.19, 21.38], [-4.19, 12.55, 24.27], [6.29, 6.31, 24.4], [4.19, 8.37, 6.67], [6.28, 10.46, 6.55], [-2.09, 2.09, 9.52], [4.18, 8.37, 9.56], [4.19, 8.37, 12.5], [6.28, 10.47, 12.5], [6.28, 10.47, 15.46], [4.19, 8.37, 15.46], [4.19, 8.37, 18.42], [6.28, 10.47, 18.42], [6.27, 10.46, 21.41], [4.18, 8.37, 21.36], [4.18, 8.33, 24.27], [6.24, 10.46, 24.48], [1.34, 13.4, 38.28], [-4.25, 5.03, 35.61], [1.33, 13.4, 32.88], [-4.25, 4.95, 30.15], [1.63, 13.74, 27.28], [-4.24, 7.82, 38.28], [-1.46, 7.82, 35.61], [-4.25, 7.82, 32.88], [-1.31, 7.86, 30.16], [-4.24, 7.93, 28.03], [-1.45, 10.61, 38.28], [1.33, 10.61, 35.61], [-1.46, 10.61, 32.88], [1.34, 10.62, 30.05], [-1.55, 10.56, 27.28], [4.13, 10.61, 38.28], [-1.46, 2.24, 35.61], [4.12, 10.61, 32.88], [-1.49, 2.24, 30.04], [4.07, 10.55, 27.27], [-1.45, 5.03, 38.28], [1.33, 5.03, 35.61], [-1.46, 5.03, 32.88], [1.21, 4.96, 30.14], [-1.74, 5.33, 27.28], [1.34, 7.82, 38.28], [4.12, 7.82, 35.61], [1.33, 7.82, 32.88], [4.12, 7.86, 30.14], [1.58, 7.52, 27.32], [6.92, 7.82, 38.28], [-7.04, 7.82, 35.61], [6.91, 7.82, 32.88], [-7.18, 7.87, 30.16], [6.68, 7.55, 27.31], [1.34, 2.23, 38.28], [-4.25, 10.61, 35.61], [1.33, 2.24, 32.88], [-4.24, 10.66, 30.3], [1.46, 2.18, 27.28], [4.13, 5.03, 38.28], [-1.46, 13.4, 35.61], [4.12, 5.03, 32.88], [-1.34, 13.35, 30.14], [4.12, 4.98, 27.86]], "largest_force_eV_per_A": 0.023}, "notes_on_the_results": {"warnings": ["The Fermi level has reached r²SCAN's own conduction band, whose carriers hold it back, so the barriers are less sure. The edges are read just behind the relaxed atoms."]}, "run_times": ["structure search with the learned potential PET-MAD and D3 (157 atoms): 90 s on 16 vCPUs (Intel Xeon).", "r²SCAN+rVV10 potentials and edges of a bulk crystal in our DFT code (2 atoms): 9 s on 16 vCPUs (AMD EPYC).", "HSE06 band edges of a bulk crystal in our DFT code (2 atoms): 5 s on 16 vCPUs (AMD EPYC).", "r²SCAN+rVV10 relaxation of a slab in our DFT code, 2 runs (45 to 157 atoms): 42 to 3,178 s each on 16 vCPUs (AMD EPYC).", "r²SCAN+rVV10 single point of a slab in our DFT code (157 atoms): 1,841 s on 60 vCPUs (AMD EPYC).", "r²SCAN+rVV10 relaxation of a slab in our DFT code (112 atoms): 83 s on 16 vCPUs (AMD EPYC).", "r²SCAN+rVV10 single point of a slab in our DFT code (112 atoms): 239 s on 16 vCPUs (AMD EPYC).", "r²SCAN+rVV10 single point of a slab in our DFT code (45 atoms): 92 s on 16 vCPUs (AMD EPYC)."]}